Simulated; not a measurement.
{"property": "local vibrational modes of a defect", "host": "wurtzite AlN", "formula": "AlN", "defect": "B on a site of Al paired with Y on a site of Al", "symbol": "B_Al–Y_Al", "charge": "-1", "space_group_of_the_host": "P6_3mc", "series": ["Local modes of B on a site of Al paired with another defect, in wurtzite AlN", "Local modes of B_Al–Y_Al in wurtzite AlN, by charge", "Local modes of B_Al–Y_Al(-1) across hosts"], "method": "Every value is calculated by DFT, and not measured, in the plane-wave PAW program VASP 6.6.1, and is in the meta-GGA r²SCAN unless it's under another method's name. The cell has 72 sites, on the lattice of r²SCAN in our DFT code, with one mean-value k-point, a cutoff of 500 eV and the PAW files Al, B_GW, N_GW_new and Y_sv. Its charge has a uniform background, and its forces no correction for that. Each run began with a rough one in PBEsol, from neutral atoms, whose mismatch in charge can set off a BRMIX warning there. The form and spin that it starts from were the lowest at this charge in HSE06, in a search of many sites, shapes and spins in our DFT code, on an earlier build, in which this charge is stable for some Fermi levels. That leaves out states whose carrier spreads into the host's bands. Such a search misses a lower form in about 4% of cases. r²SCAN relaxed that start, and moved the light atom (B#1) by ±0.02 Å along three axes. The other force constants began as the perfect supercell's in r²SCAN, with guessed springs for new bonds. Those that a local mode needs were then calculated, by further moves along it, until at least 95% of it lay along calculated moves. That analysis is by our own code. To compare methods, the screened hybrid HSE06 and the GGAs PBEsol and RPBE were each set to relax the defect in that cell, and to move it there along the highest of those modes, up to three (only the highest of a degenerate set), allowing for a small change in their shape. All keep that one lattice. Each method's own would change its values. There is no dispersion term, spin–orbit coupling, temperature or zero-point expansion of the lattice.", "lab_check": "For modes of heavier atoms, r²SCAN passed a check against 45 measured lines in semiconductors, with none in an oxide. It found no mode for one. Its harmonic values of the rest were 2.0% off on average and 9% at worst, and its changes between defects in one host were 8% off, with the right sign in 269 of the 270 that were over 3%. HSE06 was about 2% off, and PBEsol and RPBE 3 to 4% too low. Over both H and heavier atoms, 45 isotope shifts were 4.6% off. Most of the measured lines were read in abstracts, reviews and tables, and no mode in a gap of the host's bands was among them.", "known_error": "In 95 defects in oxides, nitrides and other crystals with wide gaps, a cell of about twice this size changed local modes by 0.5% on average and 2.6% at most, but for one that relaxed otherwise. A 2×2×2 k-mesh changed those of about 120 defects by 0.2% on average and 3% at most. Harder PAW files at 950 eV changed 115 defects' modes by 0.5% on average and 7% at most. Moving every atom changed three defects' by at most 0.2%. A mode near a band's edge can count as local in one cell and not in another, and one can be missed if it's weakly localised, above all in a gap, or if it lies mostly on a displaced neighbour. Under 1,000 cm⁻¹ HSE06's values, which come from its forces, are now and then rough. ", "definitions": "A local mode here lies outside the perfect crystal's phonon bands (over 1% above their top, or in a gap and 2.5% clear of them), and has at least 30% of its kinetic energy on the light atoms and their neighbours. The defect's other atoms may have modes of their own, which are given apart, and only where they were calculated and lie over 2% above the bands. The point group is that of the atoms within about 3 Å of the defect, to 0.05 Å. Modes that it makes degenerate are given as one, at their mean, since the cell's shape and its k-points can split them, and can lower the point group too. Wavenumbers are harmonic unless they're called anharmonic, and are for each element's commonest isotope. Whether a mode shows in infrared absorption or Raman scattering isn't calculated. A light atom's force constants and own wavenumbers are with every other atom held, along its three principal axes, and aren't lines of a spectrum. Its quartiles are those of the wavenumbers among which its kinetic energy along that axis is shared once all atoms move. Inside the host's bands these are rough, since they rest mostly on the perfect crystal's force constants, and are no sharp lines. A small v is a vacancy.", "notes": ["In the search this charge was stable over less than 0.15 eV of Fermi levels in HSE06, so it may not occur in equilibrium."], "structure_in_r²SCAN": {"shape": "One Y lies 0.36 Å from a 4-fold site of Al, with 5 N at 2.17 to 2.66 Å. One B lies 0.87 Å from a 4-fold site of Al, with 3 N at 1.52 to 1.60 Å and 2 Al at 2.39 to 2.40 Å. Those two atoms are 3.20 Å apart.", "point_group": "Cs", "atoms_Å": {"B#1": "0.000 0.000 0.000", "N#2": "-0.352 0.207 1.467", "N#3": "-0.658 -1.252 -0.741", "N#4": "0.759 1.193 -0.751", "Al#5": "2.358 0.325 -0.175", "Al#6": "0.886 -2.222 -0.177", "Y#7": "-2.194 1.269 1.945", "N#8": "-4.091 0.276 1.614"}, "largest_force_left_eV/Å": 0.005}, "electrons_in_r²SCAN": {"net_spin_μB": 1, "moments_in_the_atoms'_spheres_μB": {"B#1": 0.26}, "least_gap_within_one_spin_at_the_k_point_eV": 1.69, "energies_of_other_net_spins_above_it_unrelaxed_eV": {"3 μB": 4.94}}, "top_of_the_host's_phonon_bands_in_r²SCAN": "898 cm⁻¹, from the force constants of a perfect cell of 160 sites. Those lack the long-range field of the longest longitudinal optical waves, which may lie higher, or in a gap. Without that field a gap among the optical bands can also close, and a mode in it then isn't listed.", "local_modes": [{"r²SCAN_wavenumber_cm⁻¹": 959, "degeneracy": 1, "lies": "7% above the host's phonon bands", "motion": "It mainly stretches N#2–B#1.", "shares_of_its_kinetic_energy": {"B#1": 0.58, "N#2": 0.26, "N#3": 0.03, "N#4": 0.03}, "moves_for_a_longest_of_1": {"B#1": "0.23 -0.16 -0.96", "N#2": "-0.18 0.11 0.55", "N#3": "0.01 0.02 0.20", "N#4": "0.00 0.00 0.19", "N#8": "0.07 0.03 -0.01"}, "changes_of_bonds_with_those_moves": {"B#1–N#2": 1.59, "B#1–N#3": -0.59, "B#1–N#4": -0.52, "B#1–Al#5": -0.31, "B#1–Al#6": -0.34}, "direction_of_B#1's_move": "17° from the c axis", "isotopes_in_r²SCAN": [{"change": "¹⁰B in place of ¹¹B at B#1", "wavenumber_cm⁻¹": 987, "shift_cm⁻¹": 27.9}, {"change": "¹⁵N in place of ¹⁴N at N#2", "wavenumber_cm⁻¹": 952, "shift_cm⁻¹": -7.9}], "by_method_cm⁻¹": {"r²SCAN": 959, "HSE06": 986, "PBEsol": 990, "RPBE": 979}, "methods'_range_as_%_of_their_mean": 3.1}, {"r²SCAN_wavenumber_cm⁻¹": 607, "degeneracy": 1, "lies": "in the gap between the host's phonon bands, from 577 to 623 cm⁻¹", "motion": "It's mostly a motion of other atoms, with under a tenth of its kinetic energy on B#1.", "shares_of_its_kinetic_energy": {"N#3": 0.28, "N#2": 0.13, "Al#6": 0.1, "N#4": 0.08, "B#1": 0.07}, "moves_for_a_longest_of_1": {"B#1": "0.35 0.39 0.17", "N#2": "-0.57 0.35 -0.13", "N#3": "0.79 -0.62 0.04", "N#4": "-0.41 0.31 0.11", "Al#5": "0.11 -0.04 -0.01", "Al#6": "-0.29 0.31 -0.09", "Y#7": "0.06 -0.03 -0.02", "N#8": "-0.13 -0.11 -0.18"}, "changes_of_bonds_with_those_moves": {"B#1–N#3": 0.67, "B#1–N#4": -0.39, "B#1–Al#5": -0.28, "B#1–Al#6": -0.14}, "isotopes_in_r²SCAN": [{"change": "¹⁰B in place of ¹¹B at B#1", "no_value": "It then mixes with other modes, or no longer counts as local."}, {"change": "¹⁵N in place of ¹⁴N at N#3", "wavenumber_cm⁻¹": 600, "shift_cm⁻¹": -7.2}], "by_method_cm⁻¹": {"r²SCAN": 607, "HSE06": 606, "PBEsol": 602, "RPBE": 602}, "methods'_range_as_%_of_their_mean": 0.9}, {"r²SCAN_wavenumber_cm⁻¹": 604, "degeneracy": 1, "lies": "in the gap between the host's phonon bands, from 577 to 623 cm⁻¹", "motion": "It's mostly a motion of other atoms, with under a tenth of its kinetic energy on B#1.", "shares_of_its_kinetic_energy": {"N#4": 0.25, "N#2": 0.17, "Al#5": 0.08, "N#8": 0.07, "B#1": 0.06, "N#3": 0.03}, "moves_for_a_longest_of_1": {"B#1": "-0.14 -0.44 0.27", "N#2": "-0.71 0.37 -0.06", "N#3": "-0.32 0.02 0.09", "N#4": "0.94 -0.33 0.08", "Al#5": "-0.38 0.07 -0.08", "Y#7": "0.09 -0.04 -0.03", "N#8": "-0.30 -0.16 -0.37"}, "changes_of_bonds_with_those_moves": {"B#1–N#3": -0.21, "B#1–N#4": 0.69, "B#1–Al#5": -0.14, "B#1–Al#6": -0.29}, "isotopes_in_r²SCAN": [{"change": "¹⁰B in place of ¹¹B at B#1", "wavenumber_cm⁻¹": 605, "shift_cm⁻¹": 1.5}], "by_method_cm⁻¹": {"r²SCAN": 604, "HSE06": 603, "PBEsol": 589, "RPBE": 594}, "methods'_range_as_%_of_their_mean": 2.5}], "light_atoms_in_r²SCAN": [{"atom": "B#1", "neighbours_Å": {"N#2": 1.523, "N#3": 1.597, "N#4": 1.601, "Al#5": 2.387, "Al#6": 2.399}, "principal_axes": [{"axis": "-0.24 0.16 0.96", "force_constant_eV/Å²": 26.8, "own_wavenumber_cm⁻¹": 813, "quartiles_cm⁻¹": [560, 960, 960]}, {"axis": "0.51 0.86 -0.02", "force_constant_eV/Å²": 20.5, "own_wavenumber_cm⁻¹": 712, "quartiles_cm⁻¹": [560, 760, 890]}, {"axis": "0.83 -0.49 0.29", "force_constant_eV/Å²": 12.4, "own_wavenumber_cm⁻¹": 554, "quartiles_cm⁻¹": [530, 550, 580]}]}], "bonds_by_method_Å": {"B#1–N#2": {"r²SCAN": 1.523, "HSE06": 1.519, "PBEsol": 1.512, "RPBE": 1.518}}, "host_crystal": {"primitive_cell_Å": ["3.1071 0.0000 0.0000", "-1.5536 2.6908 0.0000", "0.0000 0.0000 4.9789"], "supercell_matrices": {"72 sites": [[-3, -1, -1], [3, 1, -1], [0, -3, 1]]}}, "run_times": ["r²SCAN relaxation, force constants and local modes, in VASP, in the small cell (72 atoms): 6,584 s on 16 vCPUs (AMD EPYC).", "HSE06 relaxation and displacements, in VASP, in the small cell (72 atoms): 1,342 s on 32 vCPUs (AMD EPYC).", "PBEsol relaxation and displacements, in VASP, in the small cell (72 atoms): 415 s on 16 vCPUs (AMD EPYC).", "RPBE relaxation and displacements, in VASP, in the small cell (72 atoms): 405 s on 16 vCPUs (Intel Xeon).", "r²SCAN single point at another spin, in VASP, in the small cell (72 atoms): 130 s on 16 vCPUs (AMD EPYC)."]}